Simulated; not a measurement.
{"formula": "Rb2KCmF6", "space_group": "P2_1/c", "property": "Bader charges", "method": {"name": "r²SCAN, with Bader's analysis of the density", "program": "our DFT code", "known_error": "In our tests on over 100 crystals, our DFT code's and VASP's mean charges of an element differed by 0.01 e in the median, and by about 0.3 e at most, in perchlorates, where our DFT code's match a calculation with all the electrons."}, "notes": ["A Bader charge is not an oxidation state: in a salt it's usually smaller, and in an alloy it also counts how the atoms share the space.", "Our own script averages the atoms' charges, and gives any maximum of the density on a bond between two like atoms of a non-metal or metalloid to those atoms.", "The values leave out spin–orbit coupling.", "The remaining notes are on the crystal's structure and ground state.", "Nearly all the compounds of Cm from which the hull is built are copies of like elements' compounds, so a missing competing phase is likelier than usual.", "The gap of a halide in r²SCAN is typically 25 to 35% too narrow, by our tests.", "With spin–orbit coupling a gap in r²SCAN is usually too narrow, so it needn't be nearer the real one than the gap without.", "r²SCAN can choose the wrong magnetic order, or give one to a crystal that really has none."], "caution": "The crystal's structure or ground state is in some doubt; see the notes after the results.", "values": {"mean_charges_e": {"Rb": 0.91, "K": 0.89, "Cm": 2.27, "F": -0.83}, "mean_basin_volumes_Å3": {"Rb": 27.3, "K": 19.5, "Cm": 17.9, "F": 18.9}}, "structure": {"cell": {"a": 6.559, "b": 6.775, "c": 11.306, "beta": 124.62}, "sites": [["Rb", "4e", 0.2296, 0.0509, 0.7469], ["K", "2a", 0, 0, 0], ["Cm", "2d", 0.5, 0, 0.5], ["F", "4e", 0.1744, 0.1887, 0.4521], ["F", "4e", 0.2528, 0.7286, 0.4374], ["F", "4e", 0.3727, 0.0465, 0.2682]], "relaxed_in": "r²SCAN", "starting_structure": "a guess, made by putting other elements into another crystal's structure, with its cell estimated from like compounds, by learned potentials and a fit to DFT's volumes"}, "ground_state": {"method": "r²SCAN", "program": "our DFT code", "energy_above_hull_meV_per_atom": 33, "magnetic_order": "ferromagnetic", "kind_of_order_is_decided_in_this_method": false}, "notes_on_the_results": {"notes": ["The remaining notes are on the crystal's structure and ground state.", "The magnetic order is undecided, since the lowest states are too close to rank with confidence.", "The gap depends on the order: in r²SCAN and on the same k-points, another state, with opposed spins and no net moment, has a gap that is 0.07 eV wider."]}, "run_times": {"this_property": ["Our DFT code, r²SCAN single point with Bader charges (20 atoms, 100 k-points, spin-polarised): 52 s on 16 vCPUs (Intel Xeon)."]}}